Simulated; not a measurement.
{"subject": "Diffusion of S along the coincidence interface of Ir(111) with two sheets of graphene", "series": ["Solutes and the host's own atoms diffusing along the coincidence interface of Ir(111) with two sheets of graphene, in which the moving element changes", "Diffusion of S along interfaces of Ir (fcc), in which the liner or cap changes"], "method": "Plane-wave PAW r²SCAN+rVV10, at a cutoff of 570 eV, with no spin–orbit coupling, zero-point energy, tunnelling or entropy. The periodic cell has 142 sites and one defect, 9.8 Å from its images. Its size is fixed, as are the atoms at its second interface, 14.4 Å away through the Ir and 6.8 Å on the other side. The sheets were kept from sliding as a whole. The perfect crystal's cell has 108 sites, and meshes that are about as dense. A learned potential proposed the defect's forms and the hops between them, some of several atoms at once, from 4.5 Å into the Ir, where heights are negative, to 1.0 Å beyond the interface. The guest wasn't tried on the sites of the C or inside that, where it may lie lower. An optimiser of ours then relaxed on r²SCAN+rVV10's forces the forms that might be lowest, and the forms and saddles of the lowest routes, aiming at 0.03 eV/Å, on 6 k-points and with a Gaussian smearing of 0.25 eV. Those runs had no spin. It passed by those of the host's hops that the potential, corrected by the case's DFT results, put about 0.3 eV or more under their route's top. Hops in which atoms pass from site to site in a ring round the cell were left out. Each relaxed hop was traced from end to end, in steps that move no atom by more than about 1 Å, so a short one may have no points but its ends and its top. No frequencies were calculated. Each energy is a single point on 36 k-points, with a search for lower electronic states, extrapolated from a smearing of 0.15 eV. There the program solves a few k-points and interpolates to the rest, and the search's trials take a coarser mesh. The other methods are such single points on r²SCAN+rVV10's deciding structures, on 36 k-points, scaled to their own volume of Ir: rev-vdW-DF2 (390 eV, lengths × 1.0068) and RPBE+D4 (390 eV, lengths × 0.9969). Lengths, charges and moments are r²SCAN+rVV10's. A route is a chain of hops that carries S on without end, at least partly along the named direction, and its migration barrier is its highest point over that defect's lowest form. A guest and its vacancy or extra atom travel together, within about half the cell's width, so routes on which they part are left out. Each activation energy counts from the lowest state in its own cell, so where the interface binds the mover it can have a higher one than the crystal and still carry more. An activation energy adds the cost of forming that defect from the lowest state of S in the same cell, with the host's atoms taken from or given to the perfect crystal.", "known_errors": "In random cases without a gap, a second search, twice as hard and on another potential, changed the easiest direction's value by 0.03 eV on average (2% of the mean value), and by over 0.1 eV in 4 of 32, and the other direction's by 0.02 eV on average (1% of the mean value), and by over 0.1 eV in 3 of 32. In tests, mostly of metals' grain boundaries, a new search in a cell of about twice the area changed the easiest direction's value by 0.15 eV on average (8% of the mean value), and by over 0.1 eV in 7 of 12, and the other direction's by 0.13 eV on average (6% of the mean value), and by over 0.1 eV in 3 of 11. One ordered boundary or interface at 0 K isn't a real one, which is more disordered and has many routes.", "lab_check": "This sort missed its lab check, of activation energies along wires' interfaces. Differences between liners or caps were off by 0.39 eV, or 128% of their measured size. Real liners and caps are often amorphous, and ours are crystals.", "clean_interface": {"method": "r²SCAN+rVV10", "surface_cells_of_wire_and_partner": [13, 16], "angle_between_their_shortest_lattice_vectors_deg": 13.9, "wire_strain_percent": 0, "partner_principal_strains_percent": [-0.5, -0.5], "wire_thickness_A": 14.4, "partner_thickness_A": 6.8, "wire_atoms_in_a_full_layer": 13, "wire_atoms_added_at_the_interface": 0, "wires_outer_layers": [{"atoms": 13, "spacing_from_the_partners_first_layer_A": 3.46}], "pairs_across_the_interface": {"Ir-C": {"shortest_A": 3.44}}, "work_of_separation_J_m2": 0.58, "work_of_parting_one_layer_within_the_wire_J_m2": 6.01, "found_by": "learned potentials' searches over translations and the number of the wire's atoms, with the lowest forms relaxed in r²SCAN+rVV10. The orientation and termination were chosen, and the interface was kept sharp."}, "in_the_perfect_crystal": [{"defect": "S on a site", "searched": {"PET-MAD": {"starts": 5, "forms": 2}, "r²SCAN+rVV10": {"forms": 2}}, "forms": [{"form": "A", "S": {"neighbours_A": {"Ir": [2.35, 2.35, 2.35, 2.35]}, "next_atom_beyond_those_A": 2.81, "Voronoi_volume_A3": 14.0, "from_the_nearest_Ir_site_A": 0.6, "Bader_charge_e": -0.18}, "over_the_lowest_form_eV": {"r²SCAN+rVV10": 0.0}}, {"form": "B", "S": {"neighbours_A": {"Ir": [2.3, 2.31, 2.32]}, "next_atom_beyond_those_A": 2.78, "Voronoi_volume_A3": 14.1, "from_the_nearest_Ir_site_A": 0.55, "Bader_charge_e": -0.17}, "over_the_lowest_form_eV": {"r²SCAN+rVV10": 0.06}}], "lowest_form_over_the_lowest_state_of_S_here_eV": {"r²SCAN+rVV10": 0.0, "rev-vdW-DF2": 0.0, "RPBE+D4": 0.0}}, {"defect": "S in place of Ir, with one Ir vacancy", "searched": {"PET-MAD": {"starts": 22, "forms": 6, "paths": 55}, "r²SCAN+rVV10": {"forms": 1, "paths": 3}}, "forms": [{"form": "A", "S": {"neighbours_A": {"Ir": [2.35, 2.35, 2.35, 2.35]}, "next_atom_beyond_those_A": 2.9, "Voronoi_volume_A3": 16.6, "from_the_nearest_Ir_site_A": 0.94, "Bader_charge_e": -0.23}, "emptiest_Ir_site_before_it_was_emptied": {"neighbours_A": {"Ir": [2.71, 2.71, 2.71, 2.71, 2.71, 2.71, 2.71, 2.71, 2.71, 2.71, 2.71, 2.71]}, "next_atom_beyond_those_A": 3.83, "Voronoi_volume_A3": 14.1}, "nearest_atom_to_that_site_now_A": 1.77, "S_to_that_A": 1.77, "over_the_lowest_form_eV": {"r²SCAN+rVV10": 0.0}}], "lowest_form_over_the_lowest_state_of_S_here_eV": {"r²SCAN+rVV10": 0.9, "rev-vdW-DF2": 0.95, "RPBE+D4": 1.64}, "main_hops": [{"hop": 1, "between_forms": ["A", "A"], "atoms_that_move_A": [["Ir", 2.64], ["S", 1.54]], "S_at_the_top": {"neighbours_A": {"Ir": [2.28, 2.29, 2.31, 2.41, 2.44]}, "next_atom_beyond_those_A": 2.76, "Voronoi_volume_A3": 13.0, "Bader_charge_e": -0.24}, "top_over_its_two_ends_eV": {"r²SCAN+rVV10": [2.03, 2.03]}, "top_over_the_lowest_form_eV": {"r²SCAN+rVV10": 2.03}}], "lowest_route_in_any_direction": {"hops_in_a_repeat": 5, "repeat_A": 2.72, "highest_hop": 1, "migration_barrier_eV": {"r²SCAN+rVV10": 2.03, "rev-vdW-DF2": 1.92, "RPBE+D4": 1.95}}}, {"defect": "S as an interstitial, or on a site beside an interstitial Ir atom", "not_calculated": "The learned potential put this defect's forms, and any routes that it found, over 1 eV above another's."}], "at_the_interface": [{"defect": "S on a site", "searched": {"PET-MAD": {"starts": 26, "forms": 11}, "r²SCAN+rVV10": {"forms": 6}}, "forms": [{"form": "A", "S": {"height_A": -0.84, "neighbours_A": {"Ir": [2.22, 2.23]}, "next_atom_beyond_those_A": 2.78, "Voronoi_volume_A3": 19.6, "from_the_nearest_Ir_site_A": 1.25, "Bader_charge_e": -0.26}, "over_the_lowest_form_eV": {"r²SCAN+rVV10": 0.0}}, {"form": "B", "S": {"height_A": -0.88, "neighbours_A": {"Ir": [2.22, 2.23]}, "next_atom_beyond_those_A": 2.81, "Voronoi_volume_A3": 19.7, "from_the_nearest_Ir_site_A": 1.21, "Bader_charge_e": -0.27}, "over_the_lowest_form_eV": {"r²SCAN+rVV10": 0.06}}], "lowest_form_over_the_lowest_state_of_S_here_eV": {"r²SCAN+rVV10": 1.15, "rev-vdW-DF2": 1.11, "RPBE+D4": 1.28}}, {"defect": "S in place of Ir, with one Ir vacancy", "not_calculated": "The learned potential put this defect's forms, and any routes that it found, over 1 eV above another's."}, {"defect": "S as an interstitial, or on a site beside an interstitial Ir atom", "searched": {"PET-MAD": {"starts": 157, "forms": 63, "paths": 187}, "r²SCAN+rVV10": {"forms": 10, "paths": 10, "further_tops_looked_at": 10}}, "forms": [{"form": "A", "S": {"height_A": -0.33, "neighbours_A": {"Ir": [2.21, 2.21, 2.21]}, "next_atom_beyond_those_A": 2.77, "Voronoi_volume_A3": 15.9, "from_the_nearest_Ir_site_A": 2.1, "Bader_charge_e": -0.2}, "over_the_lowest_form_eV": {"r²SCAN+rVV10": 0.0}}, {"form": "B", "S": {"height_A": -0.29, "neighbours_A": {"Ir": [2.2, 2.21, 2.22]}, "next_atom_beyond_those_A": 2.65, "Voronoi_volume_A3": 16.0, "from_the_nearest_Ir_site_A": 2.11, "Bader_charge_e": -0.22}, "over_the_lowest_form_eV": {"r²SCAN+rVV10": 0.03}}, {"form": "C", "S": {"height_A": -0.34, "neighbours_A": {"Ir": [2.2, 2.2, 2.21]}, "next_atom_beyond_those_A": 2.62, "Voronoi_volume_A3": 16.0, "from_the_nearest_Ir_site_A": 2.07, "Bader_charge_e": -0.2}, "over_the_lowest_form_eV": {"r²SCAN+rVV10": 0.05}}], "lowest_form_over_the_lowest_state_of_S_here_eV": {"r²SCAN+rVV10": 0.0, "rev-vdW-DF2": 0.0, "RPBE+D4": 0.0}, "main_hops": [{"hop": 1, "between_forms": ["one that isn't listed", "one that isn't listed"], "atoms_that_move_A": [["S", 1.55]], "S_at_the_top": {"height_A": -0.31, "neighbours_A": {"Ir": [2.15, 2.15]}, "next_atom_beyond_those_A": 2.58, "Voronoi_volume_A3": 16.4, "Bader_charge_e": -0.22}, "top_over_the_lowest_form_eV": {"r²SCAN+rVV10": 0.83}}, {"hop": 2, "between_forms": ["one that isn't listed", "one that isn't listed"], "atoms_that_move_A": [["S", 1.57]], "S_at_the_top": {"height_A": -0.31, "neighbours_A": {"Ir": [2.15, 2.15]}, "next_atom_beyond_those_A": 2.53, "Voronoi_volume_A3": 16.5, "Bader_charge_e": -0.22}, "top_over_the_lowest_form_eV": {"r²SCAN+rVV10": 0.87}}, {"hop": 3, "between_forms": ["B", "one that isn't listed"], "atoms_that_move_A": [["S", 1.61]], "S_at_the_top": {"height_A": -0.31, "neighbours_A": {"Ir": [2.15, 2.15]}, "next_atom_beyond_those_A": 2.58, "Voronoi_volume_A3": 16.4, "Bader_charge_e": -0.22}, "top_over_the_lowest_form_eV": {"r²SCAN+rVV10": 0.9}}, {"hop": 4, "between_forms": ["C", "B"], "atoms_that_move_A": [["S", 1.63]], "S_at_the_top": {"height_A": -0.31, "neighbours_A": {"Ir": [2.15, 2.15]}, "next_atom_beyond_those_A": 2.58, "Voronoi_volume_A3": 16.4, "Bader_charge_e": -0.22}, "top_over_its_two_ends_eV": {"r²SCAN+rVV10": [0.85, 0.87]}, "top_over_the_lowest_form_eV": {"r²SCAN+rVV10": 0.9}}], "lowest_route_along_[-101]": {"hops_in_a_repeat": 10, "repeat_A": {"[-101]": 6.78, "[1-21]": 7.04}, "highest_hop": 4, "migration_barrier_eV": {"r²SCAN+rVV10": 0.9, "rev-vdW-DF2": 0.83, "RPBE+D4": 0.85}}, "lowest_route_along_[1-21]": {"hops_in_a_repeat": 10, "repeat_A": {"[-101]": 6.78, "[1-21]": 7.04}, "highest_hop": 4, "migration_barrier_eV": {"r²SCAN+rVV10": 0.9, "rev-vdW-DF2": 0.83, "RPBE+D4": 0.85}}}], "result": {"in the perfect crystal": {"carried_in_r²SCAN+rVV10_by": "S in place of Ir, with one Ir vacancy", "activation_energy_eV": {"r²SCAN+rVV10": 2.93, "rev-vdW-DF2": 2.87, "RPBE+D4": 3.59}}, "along [-101]": {"carried_in_r²SCAN+rVV10_by": "S as an interstitial, or on a site beside an interstitial Ir atom", "activation_energy_eV": {"r²SCAN+rVV10": 0.9, "rev-vdW-DF2": 0.83, "RPBE+D4": 0.85}}, "along [1-21]": {"carried_in_r²SCAN+rVV10_by": "S as an interstitial, or on a site beside an interstitial Ir atom", "activation_energy_eV": {"r²SCAN+rVV10": 0.9, "rev-vdW-DF2": 0.83, "RPBE+D4": 0.85}}, "segregation_energy_eV_negative_if_bound": {"r²SCAN+rVV10": -3.58, "rev-vdW-DF2": -3.35, "RPBE+D4": -3.4}, "easiest_top_over_the_lowest_state_in_the_perfect_crystal_eV": {"r²SCAN+rVV10": -2.68, "rev-vdW-DF2": -2.52, "RPBE+D4": -2.55}, "easiest_direction_less_the_perfect_crystal_eV": {"r²SCAN+rVV10": -2.03, "rev-vdW-DF2": -2.04, "RPBE+D4": -2.74}, "agreement": "The methods agree on the sign. In r²SCAN+rVV10, rev-vdW-DF2 and RPBE+D4 the activation energy is lower along the interface. They span 0.71 eV, or 26% of the largest.", "with_the_segregation_energy_counted": {"about": "That difference plus the segregation energy is the change in the activation energy of the flux of S, while it's dilute and in equilibrium with the perfect crystal. A strongly bound one soon fills its sites, and then gains less.", "easiest_direction_less_the_perfect_crystal_eV": {"r²SCAN+rVV10": -5.6, "rev-vdW-DF2": -5.39, "RPBE+D4": -6.14}, "agreement": "The methods agree on the sign. In r²SCAN+rVV10, rev-vdW-DF2 and RPBE+D4 that flux has a lower activation energy along the interface. They span 0.75 eV, or 12% of the largest."}, "log10_rates": {"about": "The common logarithm of (kT/h) exp(−E/kT), per second, with that activation energy as E. The prefactor is assumed, and entropies and correlation are left out, so it may be off by a few powers of ten.", "at_100_C": {"easiest direction": {"r²SCAN+rVV10": 0.7, "rev-vdW-DF2": 1.7, "RPBE+D4": 1.4, "spread": 1.0}, "perfect crystal": {"r²SCAN+rVV10": -26.7, "rev-vdW-DF2": -25.9, "RPBE+D4": -35.6, "spread": 9.7}}, "at_400_C": {"easiest direction": {"r²SCAN+rVV10": 6.4, "rev-vdW-DF2": 6.9, "RPBE+D4": 6.8, "spread": 0.5}, "perfect crystal": {"r²SCAN+rVV10": -8.8, "rev-vdW-DF2": -8.3, "RPBE+D4": -13.7, "spread": 5.4}}}}, "structures": {"of": "S as an interstitial, or on a site beside an interstitial Ir atom, at the interface, relaxed in r²SCAN+rVV10", "cell_A": [[9.4881, 2.3477, 0.0], [-6.7772, 7.0431, 0.0], [0.0, 0.0, 21.2201]], "interface_at_z_A": 10.61, "symbols": "C C C C C C C C C C C C C C C C C C C C C C C C C C C C C C C C Ir Ir Ir Ir Ir Ir Ir Ir Ir Ir Ir Ir Ir C C C C C C C C C C C C C C C C C C C C C C C C C C C C C C C C Ir Ir Ir Ir Ir Ir Ir Ir Ir Ir Ir Ir Ir Ir Ir Ir Ir Ir Ir Ir Ir Ir Ir Ir Ir Ir Ir Ir Ir Ir Ir Ir Ir Ir Ir Ir Ir Ir Ir Ir Ir Ir Ir Ir Ir Ir Ir Ir Ir Ir Ir Ir Ir Ir Ir Ir Ir Ir Ir Ir Ir Ir Ir Ir Ir S", "lowest_form_A": [[-4.4, 7.62, 15.68], [3.39, 1.55, 15.66], [-2.71, 5.86, 15.68], [-1.7, 6.84, 15.68], [-2.03, 8.21, 15.66], [5.76, 2.14, 15.66], [-1.02, 4.1, 15.68], [-0.0, 5.08, 15.68], [-0.34, 6.44, 15.68], [0.68, 7.42, 15.68], [0.34, 8.79, 15.68], [8.13, 2.73, 15.68], [0.68, 2.34, 15.68], [1.7, 3.31, 15.66], [1.36, 4.68, 15.66], [2.37, 5.66, 15.66], [2.03, 7.03, 15.68], [3.05, 8.01, 15.68], [2.71, 9.38, 15.7], [1.02, 0.97, 15.68], [3.05, 2.92, 15.64], [4.07, 3.9, 15.63], [3.73, 5.27, 15.64], [4.74, 6.25, 15.66], [4.4, 7.62, 15.68], [-4.07, 6.25, 15.68], [5.42, 3.51, 15.64], [6.44, 4.49, 15.66], [6.1, 5.86, 15.66], [-2.37, 4.49, 15.68], [7.79, 4.1, 15.68], [-0.68, 2.73, 15.68], [2.71, 9.38, 19.13], [-1.36, 2.33, 19.13], [-2.71, 4.68, 19.13], [-4.07, 7.03, 19.13], [1.35, 2.34, 19.13], [0.0, 4.69, 19.13], [-1.36, 7.03, 19.13], [4.06, 2.34, 19.13], [2.71, 4.69, 19.13], [1.36, 7.03, 19.13], [6.78, 2.33, 19.13], [5.42, 4.68, 19.13], [4.07, 7.03, 19.13], [-4.41, 7.62, 12.47], [-3.06, 7.22, 12.46], [-2.72, 5.86, 12.42], [-1.36, 5.46, 12.4], [-2.04, 8.2, 12.52], [-0.68, 7.81, 12.46], [-1.02, 4.09, 12.42], [0.33, 3.7, 12.46], [-0.34, 6.44, 12.42], [1.01, 6.05, 12.46], [0.33, 8.79, 12.47], [1.69, 8.4, 12.44], [0.67, 2.33, 12.47], [2.03, 1.94, 12.54], [1.35, 4.68, 12.52], [2.7, 4.29, 12.66], [2.03, 7.03, 12.47], [3.38, 6.64, 12.54], [2.7, 9.38, 12.44], [-5.43, 6.64, 12.44], [3.04, 2.92, 12.67], [4.4, 2.52, 12.66], [3.72, 5.28, 12.67], [5.08, 4.88, 12.66], [4.4, 7.62, 12.47], [-3.73, 4.88, 12.46], [5.42, 3.51, 12.67], [6.77, 3.12, 12.54], [6.09, 5.86, 12.52], [-2.04, 3.12, 12.46], [7.79, 4.09, 12.47], [-0.34, 1.36, 12.44], [-5.42, 6.25, 0.07], [-0.0, 1.56, 0.07], [-1.36, 3.9, 0.07], [-2.71, 6.25, 0.07], [2.71, 1.56, 0.07], [1.35, 3.9, 0.07], [-0.0, 6.25, 0.07], [5.42, 1.55, 0.07], [4.07, 3.9, 0.07], [2.71, 6.25, 0.07], [1.35, 8.6, 0.07], [6.78, 3.9, 0.07], [5.42, 6.25, 0.07], [-4.07, 5.47, 2.26], [1.35, 0.77, 2.26], [0.0, 3.12, 2.26], [-1.36, 5.47, 2.26], [-2.71, 7.82, 2.26], [2.71, 3.12, 2.26], [1.36, 5.47, 2.26], [0.0, 7.82, 2.26], [5.42, 3.12, 2.26], [4.07, 5.47, 2.26], [2.71, 7.82, 2.26], [8.13, 3.12, 2.26], [-2.71, 3.12, 2.26], [-2.71, 4.69, 4.48], [-4.07, 7.02, 4.47], [1.36, 2.33, 4.48], [-0.01, 4.68, 4.48], [-1.35, 7.03, 4.48], [4.07, 2.33, 4.48], [2.7, 4.69, 4.48], [1.35, 7.04, 4.47], [6.78, 2.34, 4.48], [5.43, 4.69, 4.48], [4.06, 7.03, 4.48], [2.71, 9.38, 4.48], [-1.35, 2.34, 4.47], [-1.36, 3.9, 6.67], [-2.71, 6.25, 6.67], [2.72, 1.55, 6.66], [1.36, 3.9, 6.67], [0.0, 6.25, 6.67], [5.42, 1.55, 6.67], [4.07, 3.9, 6.64], [2.7, 6.24, 6.67], [1.35, 8.6, 6.67], [6.78, 3.91, 6.66], [5.42, 6.24, 6.67], [-5.42, 6.24, 6.67], [0.0, 1.55, 6.67], [-0.01, 3.11, 8.85], [-1.36, 5.46, 8.85], [-2.7, 7.78, 8.84], [2.61, 3.05, 8.85], [1.32, 5.48, 8.84], [0.01, 7.8, 8.85], [5.53, 3.07, 8.85], [4.06, 5.59, 8.85], [2.7, 7.83, 8.84], [8.15, 3.12, 8.84], [-2.68, 3.14, 8.84], [-4.06, 5.48, 8.85], [1.35, 0.75, 8.84], [4.06, 3.9, 10.28]], "top_of_the_easiest_route_A": [[-4.4, 7.62, 15.68], [3.39, 1.55, 15.66], [-2.71, 5.86, 15.68], [-1.7, 6.84, 15.68], [-2.03, 8.21, 15.66], [5.76, 2.14, 15.66], [-1.02, 4.1, 15.68], [0.0, 5.08, 15.68], [-0.34, 6.44, 15.68], [0.68, 7.42, 15.68], [0.34, 8.79, 15.68], [8.13, 2.73, 15.68], [0.68, 2.34, 15.68], [1.7, 3.31, 15.66], [1.36, 4.68, 15.66], [2.37, 5.66, 15.66], [2.03, 7.03, 15.68], [3.05, 8.01, 15.68], [2.71, 9.38, 15.7], [1.02, 0.97, 15.68], [3.05, 2.92, 15.64], [4.07, 3.9, 15.63], [3.73, 5.27, 15.64], [4.74, 6.25, 15.66], [4.4, 7.62, 15.68], [-4.07, 6.25, 15.68], [5.42, 3.51, 15.64], [6.44, 4.49, 15.66], [6.1, 5.86, 15.66], [-2.37, 4.49, 15.68], [7.79, 4.1, 15.68], [-0.68, 2.73, 15.68], [2.71, 9.38, 19.13], [-1.36, 2.33, 19.13], [-2.71, 4.68, 19.13], [-4.07, 7.03, 19.13], [1.35, 2.34, 19.13], [0.0, 4.69, 19.13], [-1.36, 7.03, 19.13], [4.06, 2.34, 19.13], [2.71, 4.69, 19.13], [1.36, 7.03, 19.13], [6.78, 2.33, 19.13], [5.42, 4.68, 19.13], [4.07, 7.03, 19.13], [-4.4, 7.62, 12.53], [-3.06, 7.23, 12.66], [-2.71, 5.86, 12.58], [-1.35, 5.47, 12.58], [-2.04, 8.21, 12.77], [-0.67, 7.82, 12.78], [-1.02, 4.1, 12.47], [0.34, 3.71, 12.44], [-0.33, 6.44, 12.67], [1.02, 6.06, 12.53], [0.34, 8.79, 12.65], [1.69, 8.4, 12.53], [0.68, 2.34, 12.43], [2.03, 1.94, 12.48], [1.35, 4.68, 12.44], [2.71, 4.29, 12.43], [2.03, 7.03, 12.5], [3.39, 6.64, 12.42], [2.71, 9.38, 12.46], [-5.42, 6.64, 12.46], [3.05, 2.92, 12.5], [4.4, 2.53, 12.62], [3.73, 5.27, 12.41], [5.08, 4.88, 12.43], [4.41, 7.62, 12.44], [-3.73, 4.88, 12.46], [5.42, 3.51, 12.53], [6.78, 3.12, 12.55], [6.1, 5.86, 12.42], [-2.03, 3.12, 12.43], [7.79, 4.1, 12.45], [-0.34, 1.36, 12.45], [-5.42, 6.25, 0.07], [-0.0, 1.55, 0.07], [-1.36, 3.9, 0.07], [-2.71, 6.25, 0.07], [2.71, 1.55, 0.07], [1.35, 3.9, 0.07], [0.0, 6.25, 0.07], [5.42, 1.55, 0.07], [4.07, 3.9, 0.07], [2.71, 6.25, 0.07], [1.36, 8.6, 0.07], [6.78, 3.9, 0.07], [5.42, 6.25, 0.07], [-4.07, 5.46, 2.26], [1.36, 0.77, 2.26], [-0.0, 3.12, 2.26], [-1.36, 5.46, 2.26], [-2.71, 7.81, 2.26], [2.71, 3.12, 2.26], [1.36, 5.46, 2.26], [-0.0, 7.81, 2.26], [5.42, 3.11, 2.26], [4.07, 5.46, 2.26], [2.71, 7.81, 2.26], [8.13, 3.12, 2.26], [-2.72, 3.11, 2.26], [-2.72, 4.67, 4.48], [-4.07, 7.02, 4.47], [1.34, 2.34, 4.46], [0.0, 4.68, 4.48], [-1.35, 7.02, 4.48], [4.06, 2.33, 4.47], [2.71, 4.68, 4.48], [1.36, 7.02, 4.48], [6.78, 2.33, 4.48], [5.42, 4.68, 4.48], [4.07, 7.02, 4.48], [2.73, 9.38, 4.45], [-1.36, 2.34, 4.49], [-1.36, 3.91, 6.69], [-2.71, 6.24, 6.66], [2.69, 1.56, 6.63], [1.35, 3.89, 6.67], [0.0, 6.24, 6.67], [5.42, 1.54, 6.65], [4.07, 3.88, 6.68], [2.72, 6.24, 6.67], [1.38, 8.61, 6.63], [6.76, 3.88, 6.69], [5.42, 6.23, 6.68], [-5.42, 6.24, 6.66], [-0.01, 1.55, 6.66], [-0.0, 3.12, 8.85], [-1.35, 5.45, 8.88], [2.68, 3.1, 8.83], [1.39, 5.42, 8.84], [0.18, 7.77, 8.79], [5.41, 3.1, 8.9], [4.07, 5.43, 8.85], [2.75, 7.8, 8.83], [8.15, 3.13, 8.83], [-2.72, 3.1, 8.86], [-4.09, 5.4, 8.84], [1.31, 0.77, 8.83], [-2.89, 7.75, 8.79], [-1.36, 7.77, 10.3]]}, "run_times": ["r²SCAN+rVV10 stresses of the perfect crystal, for its lattice, in the DFT code (1 atoms): 8 s on 16 vCPUs (AMD EPYC).", "search for forms and paths on the learned potential PET-MAD, 19 runs (107 to 143 atoms): 2 to 728 s each on 8 vCPUs (AMD EPYC, Intel Xeon).", "search for forms and paths on the learned potential PET-MAD, 2 runs (141 to 143 atoms): 4,174 to 6,619 s each on 16 vCPUs (AMD EPYC, Intel Xeon).", "force constants on the learned potential PET-MAD, from which DFT's optimiser starts, 11 runs (142 to 143 atoms): 37 to 168 s each on 8 vCPUs (AMD EPYC, Intel Xeon).", "r²SCAN+rVV10 relaxations of forms, paths and saddles in the DFT code, 15 runs (142 to 143 atoms): 19 to 96 s each on one H100.", "r²SCAN+rVV10 single point, with a search for lower electronic states, in the DFT code, 13 runs (107 to 143 atoms): 42 to 64 s each on one H100.", "rev-vdW-DF2 stresses of the perfect crystal, for its lattice, in the DFT code (1 atoms): 9 s on 16 vCPUs (AMD EPYC).", "rev-vdW-DF2 single point, with a search for lower electronic states, in the DFT code, 8 runs (107 to 143 atoms): 19 to 23 s each on one H100.", "RPBE+D4 stresses of the perfect crystal, for its lattice, in the DFT code (1 atoms): 8 s on 16 vCPUs (AMD EPYC).", "RPBE+D4 single point, with a search for lower electronic states, in the DFT code, 8 runs (107 to 143 atoms): 18 to 29 s each on one H100.", "r²SCAN+rVV10 single point, with a search for lower electronic states, in the DFT code, 2 runs (108 to 142 atoms): 38 to 41 s each on one H200.", "rev-vdW-DF2 single point, with a search for lower electronic states, in the DFT code, 2 runs (108 to 142 atoms): 20 s each on one H200.", "RPBE+D4 single point, with a search for lower electronic states, in the DFT code, 2 runs (108 to 142 atoms): 16 to 23 s each on one H200.", "r²SCAN+rVV10 relaxations of forms, paths and saddles in the DFT code, 5 runs (107 to 108 atoms): 858 to 5,138 s each on 8 vCPUs (AMD EPYC 9755)."]}